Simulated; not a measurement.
{"material": "P-3m1 SrZn₂As₂(0001) on Pmn2₁ Cu₂ZnSiS₄(010)", "family": "junctions of semiconductors and insulators", "design": {"substrate": "Cu2ZnSiS4", "film": "SrZn2As2", "fit": 1}, "method": "One abrupt interface between two stoichiometric slabs in vacuum, at 0 K, with the film strained to the substrate. Indices are on the axes of each space group's standard setting. Each crystal was relaxed beforehand in r²SCAN+rVV10 in VASP. The learned potential PET-MAD ranked its faces and endings, and with D3 chose the arrangement, and but for magnetic metals and some other magnets set the film's thinning and inner displacements and each slab's far face, which DFT holds as they are. r²SCAN+rVV10 in our DFT code (PAW, 480 eV, dipole correction) relaxed up to 6 Å on each side of the interface, and the same atoms of each slab alone, for up to three pairs of endings. The values are those of the pair with the highest work of separation less the cost of its two cuts, which is the potential's less what the bare slabs gain in DFT. Band edges are those of the unstrained bulk crystals in HSE06, plus any spin–orbit shift from r²SCAN in VASP, lined up by the atoms' potentials in each slab's middle, and followed to the interface along any field there.", "check_against_measurements": {"summary": "The valence offsets were compared with published measurements on 103 pairs, whatever face was measured, and the conduction offsets on 40, many of them derived from measured gaps. They were 0.91 and 0.93 eV off (root mean square). Half of the valence offsets were within 0.38 eV, but 19 missed by over 1 eV, and the worst by 3.9 eV. Sorted afterwards, those with a face that is said to be made neutral by a partly filled plane, or with a warning of a field, did no better than predicting no change, and those with a gap of over 6 eV were about 1.2 eV off. The work and the dipole are unchecked. About a fifth of the library was added after this comparison: most of its magnets, ordered alloys and semimetals, every crystal of over 24 atoms, and those with Pr, Nd or a noble gas.", "properties": {"valence offset": {"bar": "missed, with a mean error in a change of 0.92 eV, against a bar of 0.35 and 1.76 for predicting no change", "least_change_taken_as_resolved": "0.95 eV"}, "conduction offset": {"bar": "missed, with a mean error in a change of 0.70 eV, against a bar of 0.35 and 1.42 for predicting no change", "least_change_taken_as_resolved": "0.95 eV"}}}, "warnings": ["Nothing tests how far the two crystals would react in time, or whether this interface could be grown. Other faces, endings or oxygen contents can give very different values."], "caution": "Some of these results are doubtful; see the notes after them.", "substrate": {"formula": "Cu2ZnSiS4", "space_group": "Pmn2_1", "lattice_lengths_A": [7.283, 6.384, 6.099], "face": "(010)", "cells_in_the_ending": 1, "outer_planes_before_relaxing": "Cu₂S₂, ZnSiS₂ at 1.1 Å", "on_the_relaxed_bare_face": "each element's outermost atom lies at a depth of 0.0 Å for S, 0.7 Å for Cu, 1.1 Å for Si and 1.2 Å for Zn", "hse06_gap_eV": 2.7, "r2scan_rvv10_gap_without_spin_orbit_coupling_eV": 1.81, "spin_orbit_coupling_included": true, "bare_ionisation_energy_eV": 5.8, "bare_electron_affinity_eV": 3.1}, "film": {"formula": "SrZn2As2", "space_group": "P-3m1", "lattice_lengths_A": [4.202, 4.202, 7.247], "face": "(0001)", "cells_in_the_ending": 1, "outer_planes_before_relaxing": "Zn, As at 0.7 Å, Sr at 2.7 Å", "on_the_relaxed_bare_face": "each element's outermost atom lies at a depth of 0.0 Å for Zn, 0.4 Å for As and 2.5 Å for Sr", "note": "The lattice lengths are the unstrained crystal's, and the bare levels the strained film's.", "hse06_gap_eV": 1.09, "r2scan_rvv10_gap_without_spin_orbit_coupling_eV": 0.73, "spin_orbit_coupling_included": true, "bare_ionisation_energy_eV": 4.67, "bare_electron_affinity_eV": 3.58}, "fit": "6 cells of SrZn₂As₂(0001) on 2 of Cu₂ZnSiS₄(010), with [1-100] along [100], in 88.8 Å² and 216 atoms; the film is strained by +0.1% and −3.2% in the plane and +1.1% along its normal", "values": {"valence_offset_eV": 1.17, "conduction_offset_eV": -0.44, "work_of_separation_J_per_m2": 0.57, "shortest_distance_across_A": 2.35, "interface_dipole_eV": 0.04, "alignment": "straddling (type I), with the lower conduction edge in SrZn₂As₂ and the higher valence edge in SrZn₂As₂"}, "standard_errors": {}, "definitions": {"valence_offset_eV": "The film's valence edge less the substrate's.", "conduction_offset_eV": "The film's conduction edge less the substrate's.", "work_of_separation_J_per_m2": "The energy to part the interface into two relaxed slabs, with the film still strained.", "shortest_distance_across_A": "The shortest distance between an atom of the substrate and one of the film.", "interface_dipole_eV": "How far joining raises the film's levels against the substrate's, from where a common vacuum level puts them."}, "search": ["the learned potential PET-MAD, with D3's dispersion, relaxed 32 placings, and has a work of separation of 0.64 J/m² for this one", "Cu₂ZnSiS₄ ends, before relaxing and in one cell of its face, in Cu₂S₂, ZnSiS₂ at 1.1 Å", "SrZn₂As₂ ends, before relaxing and in one cell of its face, in Zn, As at 0.7 Å, Sr at 2.7 Å"], "other_endings": [], "bonding": "shortest distance across 2.35 Å (As–Cu, the film's atom first); contacts within 1.17 times their covalent radii and 0.7 Å of both atoms' shortest: As–Cu 2.3 per nm² at 2.35–2.51 Å, Zn–Cu 3.4 per nm² at 2.50–2.89 Å, Zn–S 4.5 per nm² at 2.55–2.60 Å", "structure": {"cell_A": [[0.0, 7.283, 0.0], [-12.197, 0.0, 0.0], [0.0, 0.0, 60.48]], "symbols": "S S Cu Cu S Si Zn S S Zn Si S Cu Cu S S S S Cu Cu S Si Zn S S Zn Si S Cu Cu S S S S Cu Cu S Si Zn S S Zn Si S Cu Cu S S S S Cu Cu S Si Zn S S Zn Si S Cu Cu S S S S Cu Cu S Si Zn S S Zn Si S Cu Cu S S S S Cu Cu S Si Zn S S Zn Si S Cu Cu S S Zn As Sr As Zn Zn As Sr As Zn Zn As Sr As Zn Zn As Sr As Zn Zn As Sr As Zn Zn As Sr As Zn Zn As Sr As Zn Zn As Sr As Zn Zn As Sr As Zn Zn As Sr As Zn Zn As Sr As Zn Zn As Sr As Zn Zn As Sr As Zn Zn As Sr As Zn Zn As Sr As Zn Zn As Sr As Zn Zn As Sr As Zn Zn As Sr As Zn Zn As Sr As Zn Zn As Sr As Zn Zn As Sr As Zn Zn As Sr As Zn Zn As Sr As Zn Zn As Sr As Zn", "substrate_atoms": 96, "positions_from_the_learned_potential_A": [[-5.39, 1.73, 6.95], [-5.38, 5.56, 6.95], [-3.31, 1.82, 7.64], [-3.31, 5.46, 7.65], [-2.08, 7.28, 7.97], [-6.02, 0.0, 8.04], [-5.96, 3.65, 8.18], [-2.25, 3.64, 8.31], [-5.34, 0.0, 10.09], [-3.0, 0.0, 10.13], [-3.0, 3.64, 10.32], [-5.14, 3.64, 10.36], [-0.01, 1.79, 11.27], [-0.01, 5.5, 11.27], [-2.27, 1.9, 11.33], [-2.27, 5.39, 11.33], [-5.33, 1.73, 13.43], [-5.33, 5.55, 13.43], [-3.07, 1.84, 13.48], [-3.07, 5.44, 13.48], [-2.1, 0.0, 14.41], [-6.05, 0.0, 14.48], [-6.06, 3.64, 14.6], [-2.3, 3.64, 14.65], [-5.35, 0.0, 16.49], [-3.01, 0.0, 16.54], [-3.0, 3.64, 16.66], [-5.14, 3.64, 16.72], [-0.02, 1.8, 17.66], [-0.02, 5.48, 17.66], [-2.28, 1.91, 17.71], [-2.28, 5.37, 17.71], [-5.32, 1.69, 19.8], [-5.33, 5.53, 19.82], [-3.06, 1.83, 19.86], [-3.07, 5.43, 19.85], [-2.09, 7.26, 20.79], [-6.03, 7.26, 20.89], [-6.09, 3.6, 20.92], [-2.28, 3.64, 21.02], [-5.38, 0.02, 22.91], [-3.07, 7.22, 22.88], [-2.96, 3.61, 23.03], [-5.1, 3.41, 23.01], [-0.07, 1.99, 23.51], [-0.02, 5.93, 24.43], [-2.23, 1.83, 24.0], [-2.34, 5.35, 24.13], [-11.49, 1.73, 6.95], [-11.48, 5.56, 6.95], [-9.41, 1.82, 7.64], [-9.41, 5.46, 7.65], [-8.18, 7.28, 7.97], [-12.12, 0.0, 8.04], [-12.06, 3.65, 8.18], [-8.34, 3.64, 8.31], [-11.44, 0.0, 10.09], [-9.1, 0.0, 10.13], [-9.1, 3.64, 10.32], [-11.24, 3.64, 10.36], [-6.1, 1.79, 11.27], [-6.1, 5.5, 11.27], [-8.37, 1.9, 11.33], [-8.37, 5.39, 11.33], [-11.43, 1.73, 13.43], [-11.43, 5.55, 13.43], [-9.17, 1.84, 13.48], [-9.17, 5.44, 13.48], [-8.19, 0.0, 14.41], [-12.15, 0.0, 14.48], [-12.16, 3.64, 14.6], [-8.4, 3.64, 14.65], [-11.44, 0.0, 16.49], [-9.11, 0.0, 16.54], [-9.1, 3.64, 16.66], [-11.24, 3.64, 16.72], [-6.12, 1.8, 17.66], [-6.12, 5.48, 17.66], [-8.38, 1.91, 17.71], [-8.38, 5.37, 17.71], [-11.44, 1.77, 19.83], [-11.43, 5.56, 19.82], [-9.18, 1.82, 19.84], [-9.16, 5.42, 19.85], [-8.18, 7.27, 20.76], [-12.15, 0.01, 20.83], [-12.14, 3.68, 21.06], [-8.45, 3.62, 21.05], [-11.37, 0.08, 22.83], [-9.01, 0.08, 22.89], [-9.15, 3.69, 23.07], [-11.29, 3.93, 23.27], [-6.44, 2.94, 24.82], [-6.17, 5.28, 23.48], [-8.44, 1.97, 24.15], [-8.31, 5.41, 24.04], [-9.67, 3.56, 53.53], [-7.64, 4.79, 53.16], [-7.64, 2.37, 51.03], [-9.67, 3.6, 49.04], [-7.64, 4.83, 48.3], [-9.67, 3.57, 46.44], [-7.64, 4.8, 45.7], [-7.64, 2.38, 43.71], [-9.67, 3.6, 41.72], [-7.64, 4.83, 40.97], [-9.67, 3.57, 39.11], [-7.64, 4.8, 38.37], [-7.64, 2.38, 36.38], [-9.67, 3.6, 34.39], [-7.64, 4.83, 33.65], [-9.67, 3.57, 31.79], [-7.65, 4.82, 31.06], [-7.63, 2.42, 29.07], [-9.68, 3.63, 27.2], [-7.74, 4.93, 26.44], [-1.54, 3.56, 53.53], [-11.71, 4.79, 53.16], [-11.71, 2.37, 51.03], [-1.54, 3.6, 49.04], [-11.71, 4.83, 48.3], [-1.54, 3.57, 46.44], [-11.71, 4.8, 45.7], [-11.71, 2.38, 43.71], [-1.54, 3.6, 41.72], [-11.71, 4.83, 40.97], [-1.54, 3.57, 39.11], [-11.71, 4.8, 38.37], [-11.71, 2.38, 36.38], [-1.54, 3.6, 34.39], [-11.71, 4.83, 33.65], [-1.54, 3.57, 31.79], [-11.71, 4.81, 31.06], [-11.71, 2.36, 29.05], [-1.54, 3.63, 27.24], [-11.7, 4.74, 26.57], [-11.71, 7.2, 53.53], [-9.68, 1.15, 53.16], [-9.67, 6.01, 51.03], [-11.71, 7.24, 49.04], [-9.67, 1.19, 48.3], [-11.71, 7.21, 46.44], [-9.67, 1.16, 45.7], [-9.67, 6.02, 43.71], [-11.71, 7.24, 41.72], [-9.67, 1.19, 40.97], [-11.71, 7.21, 39.11], [-9.67, 1.16, 38.37], [-9.67, 6.02, 36.38], [-11.71, 7.24, 34.39], [-9.67, 1.19, 33.65], [-11.71, 7.21, 31.79], [-9.67, 1.17, 31.06], [-9.69, 6.07, 29.04], [-11.72, 7.24, 26.5], [-9.61, 1.3, 26.34], [-5.61, 3.56, 53.53], [-3.58, 4.79, 53.16], [-3.58, 2.37, 51.03], [-5.61, 3.6, 49.04], [-3.58, 4.83, 48.3], [-5.61, 3.57, 46.44], [-3.58, 4.8, 45.7], [-3.58, 2.38, 43.71], [-5.61, 3.6, 41.72], [-3.58, 4.83, 40.97], [-5.61, 3.57, 39.11], [-3.58, 4.8, 38.37], [-3.58, 2.38, 36.38], [-5.61, 3.6, 34.39], [-3.58, 4.83, 33.65], [-5.61, 3.57, 31.79], [-3.58, 4.81, 31.06], [-3.59, 2.41, 29.08], [-5.56, 3.67, 26.87], [-3.43, 4.94, 26.37], [-3.58, 7.2, 53.53], [-1.55, 1.15, 53.16], [-1.54, 6.01, 51.03], [-3.58, 7.24, 49.04], [-1.54, 1.19, 48.3], [-3.58, 7.21, 46.44], [-1.54, 1.16, 45.7], [-1.54, 6.02, 43.71], [-3.58, 7.24, 41.72], [-1.54, 1.19, 40.97], [-3.58, 7.21, 39.11], [-1.54, 1.16, 38.37], [-1.54, 6.02, 36.38], [-3.58, 7.24, 34.39], [-1.54, 1.19, 33.65], [-3.58, 7.21, 31.79], [-1.54, 1.17, 31.06], [-1.54, 6.08, 29.05], [-3.57, 0.01, 27.1], [-1.62, 1.32, 26.41], [-7.64, 7.2, 53.53], [-5.61, 1.15, 53.16], [-5.61, 6.01, 51.03], [-7.64, 7.24, 49.04], [-5.61, 1.19, 48.3], [-7.64, 7.21, 46.44], [-5.61, 1.16, 45.7], [-5.61, 6.02, 43.71], [-7.64, 7.24, 41.72], [-5.61, 1.19, 40.97], [-7.64, 7.21, 39.11], [-5.61, 1.16, 38.37], [-5.61, 6.02, 36.38], [-7.64, 7.24, 34.39], [-5.61, 1.19, 33.65], [-7.64, 7.21, 31.79], [-5.61, 1.16, 31.06], [-5.61, 6.03, 29.03], [-7.65, 0.02, 27.12], [-5.6, 1.16, 26.56]], "relaxed_positions_A": [[-5.39, 1.73, 6.95], [-5.38, 5.56, 6.95], [-3.31, 1.82, 7.64], [-3.31, 5.46, 7.65], [-2.08, 7.28, 7.97], [-6.02, 0.0, 8.04], [-5.96, 3.65, 8.18], [-2.25, 3.64, 8.31], [-5.34, 0.0, 10.09], [-3.0, 0.0, 10.13], [-3.0, 3.64, 10.32], [-5.14, 3.64, 10.36], [-0.01, 1.79, 11.27], [-0.01, 5.5, 11.27], [-2.27, 1.9, 11.33], [-2.27, 5.39, 11.33], [-5.33, 1.73, 13.43], [-5.33, 5.55, 13.43], [-3.07, 1.84, 13.48], [-3.07, 5.44, 13.48], [-2.1, 0.0, 14.41], [-6.05, 0.0, 14.48], [-6.06, 3.64, 14.6], [-2.3, 3.64, 14.65], [-5.35, 0.0, 16.49], [-3.01, 0.0, 16.54], [-3.0, 3.64, 16.66], [-5.14, 3.64, 16.72], [-0.02, 1.8, 17.66], [-0.02, 5.48, 17.66], [-2.28, 1.91, 17.71], [-2.28, 5.37, 17.71], [-5.32, 1.7, 19.8], [-5.34, 5.53, 19.81], [-3.06, 1.83, 19.87], [-3.08, 5.44, 19.85], [-2.09, 7.27, 20.79], [-6.04, 7.26, 20.88], [-6.1, 3.6, 20.93], [-2.28, 3.65, 21.0], [-5.38, 0.03, 22.9], [-3.07, 7.22, 22.9], [-2.96, 3.62, 23.03], [-5.1, 3.43, 23.01], [-0.07, 1.98, 23.55], [-0.03, 5.92, 24.44], [-2.24, 1.85, 24.0], [-2.33, 5.35, 24.13], [-11.49, 1.73, 6.95], [-11.48, 5.56, 6.95], [-9.41, 1.82, 7.64], [-9.41, 5.46, 7.65], [-8.18, 7.28, 7.97], [-12.12, 0.0, 8.04], [-12.06, 3.65, 8.18], [-8.34, 3.64, 8.31], [-11.44, 0.0, 10.09], [-9.1, 0.0, 10.13], [-9.1, 3.64, 10.32], [-11.24, 3.64, 10.36], [-6.1, 1.79, 11.27], [-6.1, 5.5, 11.27], [-8.37, 1.9, 11.33], [-8.37, 5.39, 11.33], [-11.43, 1.73, 13.43], [-11.43, 5.55, 13.43], [-9.17, 1.84, 13.48], [-9.17, 5.44, 13.48], [-8.19, 0.0, 14.41], [-12.15, 0.0, 14.48], [-12.16, 3.64, 14.6], [-8.4, 3.64, 14.65], [-11.44, 0.0, 16.49], [-9.11, 0.0, 16.54], [-9.1, 3.64, 16.66], [-11.24, 3.64, 16.72], [-6.12, 1.8, 17.66], [-6.12, 5.48, 17.66], [-8.38, 1.91, 17.71], [-8.38, 5.37, 17.71], [-11.44, 1.78, 19.82], [-11.42, 5.56, 19.81], [-9.18, 1.83, 19.85], [-9.16, 5.44, 19.86], [-8.18, 7.28, 20.77], [-12.15, 0.02, 20.84], [-12.15, 3.69, 21.06], [-8.45, 3.62, 21.04], [-11.37, 0.07, 22.84], [-9.01, 0.08, 22.91], [-9.15, 3.69, 23.08], [-11.28, 3.92, 23.25], [-6.43, 2.93, 24.82], [-6.17, 5.3, 23.51], [-8.42, 1.97, 24.15], [-8.32, 5.41, 24.05], [-9.68, 3.56, 53.55], [-7.65, 4.79, 53.17], [-7.64, 2.37, 51.05], [-9.68, 3.6, 49.06], [-7.64, 4.83, 48.32], [-9.68, 3.58, 46.46], [-7.64, 4.81, 45.71], [-7.64, 2.39, 43.72], [-9.68, 3.6, 41.73], [-7.64, 4.83, 40.99], [-9.68, 3.58, 39.13], [-7.64, 4.81, 38.39], [-7.64, 2.39, 36.4], [-9.68, 3.6, 34.41], [-7.64, 4.83, 33.67], [-9.68, 3.58, 31.81], [-7.65, 4.82, 31.07], [-7.64, 2.41, 29.11], [-9.67, 3.63, 27.18], [-7.72, 4.91, 26.48], [-1.55, 3.56, 53.55], [-11.71, 4.79, 53.17], [-11.71, 2.37, 51.05], [-1.54, 3.6, 49.06], [-11.71, 4.83, 48.32], [-1.54, 3.58, 46.46], [-11.71, 4.81, 45.71], [-11.71, 2.39, 43.72], [-1.54, 3.6, 41.73], [-11.71, 4.83, 40.99], [-1.54, 3.58, 39.13], [-11.71, 4.81, 38.39], [-11.71, 2.39, 36.4], [-1.54, 3.6, 34.41], [-11.71, 4.83, 33.67], [-1.54, 3.58, 31.81], [-11.71, 4.81, 31.07], [-11.7, 2.39, 29.1], [-1.53, 3.64, 27.22], [-11.7, 4.74, 26.58], [-11.71, 7.2, 53.55], [-9.68, 1.15, 53.17], [-9.68, 6.02, 51.05], [-11.71, 7.25, 49.06], [-9.68, 1.19, 48.32], [-11.71, 7.22, 46.46], [-9.68, 1.17, 45.71], [-9.68, 6.03, 43.72], [-11.71, 7.25, 41.73], [-9.68, 1.19, 40.99], [-11.71, 7.22, 39.13], [-9.68, 1.17, 38.39], [-9.68, 6.03, 36.4], [-11.71, 7.25, 34.41], [-9.68, 1.19, 33.67], [-11.71, 7.22, 31.81], [-9.67, 1.17, 31.07], [-9.69, 6.06, 29.08], [-11.71, 7.25, 26.51], [-9.62, 1.3, 26.36], [-5.61, 3.56, 53.55], [-3.58, 4.79, 53.17], [-3.58, 2.37, 51.05], [-5.61, 3.6, 49.06], [-3.58, 4.83, 48.32], [-5.61, 3.58, 46.46], [-3.58, 4.81, 45.71], [-3.58, 2.39, 43.72], [-5.61, 3.6, 41.73], [-3.58, 4.83, 40.99], [-5.61, 3.58, 39.13], [-3.58, 4.81, 38.39], [-3.58, 2.39, 36.4], [-5.61, 3.6, 34.41], [-3.58, 4.83, 33.67], [-5.61, 3.58, 31.81], [-3.58, 4.81, 31.06], [-3.58, 2.4, 29.11], [-5.56, 3.67, 26.87], [-3.45, 4.93, 26.4], [-3.58, 7.2, 53.55], [-1.55, 1.15, 53.17], [-1.54, 6.02, 51.05], [-3.58, 7.25, 49.06], [-1.54, 1.19, 48.32], [-3.58, 7.22, 46.46], [-1.54, 1.17, 45.71], [-1.54, 6.03, 43.72], [-3.58, 7.25, 41.73], [-1.54, 1.19, 40.99], [-3.58, 7.22, 39.13], [-1.54, 1.17, 38.39], [-1.54, 6.03, 36.4], [-3.58, 7.25, 34.41], [-1.54, 1.19, 33.67], [-3.58, 7.22, 31.81], [-1.54, 1.17, 31.07], [-1.54, 6.07, 29.09], [-3.57, 0.01, 27.09], [-1.61, 1.31, 26.44], [-7.64, 7.2, 53.55], [-5.61, 1.15, 53.17], [-5.61, 6.02, 51.05], [-7.64, 7.25, 49.06], [-5.61, 1.19, 48.32], [-7.64, 7.22, 46.46], [-5.61, 1.17, 45.71], [-5.61, 6.03, 43.72], [-7.64, 7.25, 41.73], [-5.61, 1.19, 40.99], [-7.64, 7.22, 39.13], [-5.61, 1.17, 38.39], [-5.61, 6.03, 36.4], [-7.64, 7.25, 34.41], [-5.61, 1.19, 33.67], [-7.64, 7.22, 31.81], [-5.61, 1.17, 31.08], [-5.61, 6.05, 29.08], [-7.65, 0.02, 27.11], [-5.61, 1.16, 26.57]], "largest_force_eV_per_A": 0.078}, "notes_on_the_results": {"warnings": ["The joined cell has rearranged, moving an atom of Cu in Cu₂ZnSiS₄ by 1.4 Å, and another search could end elsewhere."]}, "run_times": ["structure search with the learned potential PET-MAD and D3 (216 atoms): 269 s on 16 vCPUs (Intel Xeon).", "r²SCAN+rVV10 potentials and edges of a bulk crystal in our DFT code, 2 runs (5 to 16 atoms): 5 to 27 s each on 16 vCPUs (AMD EPYC).", "HSE06 band edges of a bulk crystal in our DFT code, 2 runs (5 to 16 atoms): 7 to 15 s each on 16 vCPUs (AMD EPYC).", "r²SCAN+rVV10 relaxation of a slab in our DFT code, 3 runs (96 to 216 atoms): 69 to 612 s each on 16 vCPUs (AMD EPYC, Intel Xeon).", "r²SCAN+rVV10 single point of a slab in our DFT code, 3 runs (96 to 216 atoms): 55 to 579 s each on 16 vCPUs (AMD EPYC, Intel Xeon)."]}